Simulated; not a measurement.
{"material": "F-43m DyNiSb(110) on Pnma GeS(100)", "family": "junctions of semiconductors and insulators", "design": {"substrate": "GeS", "film": "DyNiSb", "fit": 1}, "method": "One abrupt interface between two stoichiometric slabs in vacuum, at 0 K, with the film strained to the substrate. Indices are on the axes of each space group's standard setting. Each crystal was relaxed beforehand in r²SCAN+rVV10 in VASP. The learned potential PET-MAD ranked its faces and endings, and with D3 chose the arrangement, and but for magnetic metals and some other magnets set the film's thinning and inner displacements and each slab's far face, which DFT holds as they are. r²SCAN+rVV10 in our DFT code (PAW, 480 eV, dipole correction) relaxed up to 6 Å on each side of the interface, and the same atoms of each slab alone, for up to three pairs of endings. The values are those of the pair with the highest work of separation less the cost of its two cuts, which is the potential's less what the bare slabs gain in DFT. Band edges are those of the unstrained bulk crystals in HSE06, plus any spin–orbit shift from r²SCAN in VASP, lined up by the atoms' potentials in each slab's middle, and followed to the interface along any field there.", "check_against_measurements": {"summary": "The valence offsets were compared with published measurements on 103 pairs, whatever face was measured, and the conduction offsets on 40, many of them derived from measured gaps. They were 0.91 and 0.93 eV off (root mean square). Half of the valence offsets were within 0.38 eV, but 19 missed by over 1 eV, and the worst by 3.9 eV. Sorted afterwards, those with a face that is said to be made neutral by a partly filled plane, or with a warning of a field, did no better than predicting no change, and those with a gap of over 6 eV were about 1.2 eV off. The work and the dipole are unchecked. About a fifth of the library was added after this comparison: most of its magnets, ordered alloys and semimetals, every crystal of over 24 atoms, and those with Pr, Nd or a noble gas.", "properties": {"valence offset": {"bar": "missed, with a mean error in a change of 0.92 eV, against a bar of 0.35 and 1.76 for predicting no change", "least_change_taken_as_resolved": "0.95 eV"}, "conduction offset": {"bar": "missed, with a mean error in a change of 0.70 eV, against a bar of 0.35 and 1.42 for predicting no change", "least_change_taken_as_resolved": "0.95 eV"}}}, "known_limit": "Where our DFT code holds a lanthanide's 4f shell in the core, it uses pslibrary's PAW files with an added f projector. That projector was set by agreement with VASP, so a repeat in VASP isn't wholly independent.", "warnings": ["The 4f electrons of Dy are held in the core, as for a trivalent atom, by pslibrary's PAW files with an added f projector that was set by agreement with VASP.", "Nothing tests how far the two crystals would react in time, or whether this interface could be grown. Other faces, endings or oxygen contents can give very different values."], "caution": "Some of these results are doubtful; see the notes after them.", "substrate": {"formula": "GeS", "space_group": "Pnma", "lattice_lengths_A": [10.519, 3.602, 4.409], "face": "(100)", "cells_in_the_ending": 1, "outer_planes_before_relaxing": "GeS, GeS at 2.5 Å", "on_the_relaxed_bare_face": "each element's outermost atom lies at a depth of 0.0 Å for Ge and 0.3 Å for S", "hse06_gap_eV": 1.69, "r2scan_rvv10_gap_without_spin_orbit_coupling_eV": 1.3, "spin_orbit_coupling_included": true, "bare_ionisation_energy_eV": 5.16, "bare_electron_affinity_eV": 3.47}, "film": {"formula": "DyNiSb", "space_group": "F-43m", "lattice_lengths_A": [6.294, 6.294, 6.294], "face": "(110)", "cells_in_the_ending": 1, "outer_planes_before_relaxing": "DyNiSb, DyNiSb at 2.2 Å", "on_the_relaxed_bare_face": "each element's outermost atom lies at a depth of 0.0 Å for Sb, 0.1 Å for Dy and 0.3 Å for Ni", "note": "The lattice lengths are the unstrained crystal's, and the bare levels the strained film's.", "hse06_gap_eV": 0.43, "r2scan_rvv10_gap_without_spin_orbit_coupling_eV": 0.41, "spin_orbit_coupling_included": true, "bare_ionisation_energy_eV": 3.85, "bare_electron_affinity_eV": 3.42}, "fit": "3 cells of DyNiSb(110) on 5 of GeS(100), with [1-10] along [001], in 79.4 Å² and 190 atoms; the film is strained by −0.9% and −4.6% in the plane and +1.8% along its normal", "values": {"valence_offset_eV": 0.9, "conduction_offset_eV": -0.35, "work_of_separation_J_per_m2": 1.14, "shortest_distance_across_A": 2.3, "interface_dipole_eV": -0.4, "alignment": "straddling (type I), with the lower conduction edge in DyNiSb and the higher valence edge in DyNiSb"}, "standard_errors": {}, "definitions": {"valence_offset_eV": "The film's valence edge less the substrate's.", "conduction_offset_eV": "The film's conduction edge less the substrate's.", "work_of_separation_J_per_m2": "The energy to part the interface into two relaxed slabs, with the film still strained.", "shortest_distance_across_A": "The shortest distance between an atom of the substrate and one of the film.", "interface_dipole_eV": "How far joining raises the film's levels against the substrate's, from where a common vacuum level puts them."}, "search": ["the learned potential PET-MAD, with D3's dispersion, relaxed 32 placings, and has a work of separation of 1.16 J/m² for this one", "GeS ends, before relaxing and in one cell of its face, in GeS, GeS at 2.5 Å", "DyNiSb ends, before relaxing and in one cell of its face, in DyNiSb, DyNiSb at 2.2 Å", "the potential has no spin, and was given Y in place of Dy"], "other_endings": [], "bonding": "shortest distance across 2.30 Å (Ni–Ge, the film's atom first); contacts within 1.17 times their covalent radii and 0.7 Å of both atoms' shortest: Ni–Ge 3.8 per nm² at 2.30–2.54 Å, Dy–S 5.0 per nm² at 2.72–3.02 Å, Sb–Ge 1.3 per nm² at 2.81 Å, Dy–Ge 2.5 per nm² at 3.00–3.26 Å", "structure": {"cell_A": [[0.0, 4.409, 0.0], [-18.01, 0.0, 0.0], [0.0, 0.0, 60.48]], "symbols": "Ge S S Ge Ge S S Ge Ge S S Ge Ge S S Ge Ge S S Ge Ge S S Ge Ge S S Ge Ge S S Ge Ge S S Ge Ge S S Ge Ge S S Ge Ge S S Ge Ge S S Ge Ge S S Ge Ge S S Ge Ge S S Ge Ge S S Ge Ge S S Ge Ge S S Ge Ge S S Ge Ge S S Ge Ge S S Ge Ge S S Ge Ge S S Ge Ge S S Ge Dy Ni Sb Dy Ni Sb Dy Ni Sb Dy Ni Sb Dy Ni Sb Dy Ni Sb Dy Ni Sb Dy Ni Sb Dy Ni Sb Dy Ni Sb Dy Ni Sb Dy Ni Sb Dy Ni Sb Dy Ni Sb Dy Ni Sb Dy Ni Sb Dy Ni Sb Dy Ni Sb Dy Ni Sb Dy Ni Sb Dy Ni Sb Dy Ni Sb Dy Ni Sb Dy Ni Sb Dy Ni Sb Dy Ni Sb Dy Ni Sb Dy Ni Sb Dy Ni Sb Dy Ni Sb", "substrate_atoms": 100, "positions_from_the_learned_potential_A": [[-11.71, 2.65, 6.73], [-13.51, 4.25, 7.05], [-11.7, 2.06, 9.08], [-13.5, 0.46, 9.38], [-11.71, 3.83, 12.1], [-13.51, 2.24, 12.39], [-11.71, 0.03, 14.46], [-13.51, 1.63, 14.76], [-11.71, 2.78, 17.36], [-13.51, 4.38, 17.65], [-11.71, 2.17, 19.72], [-13.51, 0.58, 20.02], [-11.71, 3.83, 22.62], [-13.51, 2.24, 22.91], [-11.71, 0.03, 24.98], [-13.51, 1.63, 25.28], [-11.82, 2.69, 27.93], [-13.49, 4.22, 28.41], [-11.49, 2.03, 30.34], [-13.12, 0.57, 31.5], [-8.11, 2.65, 6.73], [-9.9, 4.25, 7.05], [-8.1, 2.06, 9.08], [-9.9, 0.46, 9.38], [-8.1, 3.83, 12.1], [-9.91, 2.24, 12.39], [-8.1, 0.03, 14.46], [-9.91, 1.63, 14.76], [-8.1, 2.78, 17.36], [-9.91, 4.38, 17.65], [-8.1, 2.17, 19.72], [-9.91, 0.58, 20.02], [-8.1, 3.83, 22.62], [-9.91, 2.24, 22.91], [-8.1, 0.03, 24.98], [-9.91, 1.63, 25.28], [-8.05, 2.65, 27.97], [-9.88, 4.24, 28.2], [-8.12, 2.02, 30.39], [-9.85, 0.35, 30.49], [-4.5, 2.65, 6.73], [-6.3, 4.25, 7.05], [-4.5, 2.06, 9.08], [-6.3, 0.46, 9.38], [-4.5, 3.83, 12.1], [-6.3, 2.24, 12.39], [-4.5, 0.03, 14.46], [-6.3, 1.63, 14.76], [-4.5, 2.78, 17.36], [-6.3, 4.38, 17.65], [-4.5, 2.17, 19.72], [-6.3, 0.58, 20.02], [-4.5, 3.83, 22.62], [-6.3, 2.24, 22.91], [-4.5, 0.03, 24.98], [-6.3, 1.63, 25.28], [-4.56, 2.8, 27.85], [-6.32, 4.26, 28.4], [-4.44, 2.14, 30.28], [-6.17, 0.67, 31.0], [-0.9, 2.65, 6.73], [-2.7, 4.25, 7.05], [-0.9, 2.06, 9.08], [-2.7, 0.46, 9.38], [-0.9, 3.83, 12.1], [-2.7, 2.24, 12.39], [-0.9, 0.03, 14.46], [-2.7, 1.63, 14.76], [-0.9, 2.78, 17.36], [-2.7, 4.38, 17.65], [-0.9, 2.17, 19.72], [-2.7, 0.58, 20.02], [-0.9, 3.83, 22.62], [-2.7, 2.24, 22.91], [-0.9, 0.03, 24.98], [-2.7, 1.63, 25.28], [-0.86, 2.74, 27.87], [-2.73, 4.33, 28.2], [-1.03, 2.11, 30.17], [-2.7, 0.46, 30.54], [-15.31, 2.65, 6.73], [-17.11, 4.25, 7.05], [-15.31, 2.06, 9.08], [-17.11, 0.46, 9.38], [-15.31, 3.83, 12.1], [-17.11, 2.24, 12.39], [-15.31, 0.03, 14.46], [-17.11, 1.63, 14.76], [-15.31, 2.78, 17.36], [-17.11, 4.38, 17.65], [-15.31, 2.17, 19.72], [-17.11, 0.58, 20.02], [-15.31, 3.83, 22.62], [-17.11, 2.24, 22.91], [-15.31, 0.03, 24.98], [-17.11, 1.63, 25.28], [-15.29, 2.76, 28.1], [-17.14, 4.33, 28.47], [-15.47, 2.13, 30.47], [-17.23, 0.67, 30.81], [-7.17, 0.48, 53.69], [-8.8, 2.68, 53.51], [-10.18, 0.47, 53.75], [-10.21, 2.68, 51.39], [-5.74, 0.48, 51.4], [-7.21, 2.68, 51.41], [-7.2, 0.48, 49.13], [-8.72, 2.68, 49.13], [-10.21, 0.48, 49.13], [-10.21, 2.68, 46.87], [-5.72, 0.48, 46.87], [-7.21, 2.68, 46.87], [-7.2, 0.48, 44.6], [-8.72, 2.68, 44.6], [-10.21, 0.48, 44.6], [-10.21, 2.68, 42.34], [-5.72, 0.48, 42.34], [-7.21, 2.68, 42.34], [-7.2, 0.48, 40.07], [-8.72, 2.68, 40.07], [-10.21, 0.48, 40.07], [-10.21, 2.68, 37.79], [-5.7, 0.49, 37.84], [-7.22, 2.69, 37.84], [-7.19, 0.48, 35.63], [-8.77, 2.68, 35.54], [-10.17, 0.47, 35.47], [-10.08, 2.73, 32.82], [-5.81, 0.51, 33.26], [-7.16, 2.7, 33.5], [-1.16, 0.48, 53.69], [-2.8, 2.68, 53.51], [-4.17, 0.47, 53.75], [-4.2, 2.68, 51.39], [-17.75, 0.48, 51.4], [-1.2, 2.68, 51.41], [-1.2, 0.48, 49.13], [-2.72, 2.68, 49.13], [-4.21, 0.48, 49.13], [-4.2, 2.68, 46.87], [-17.72, 0.48, 46.87], [-1.21, 2.68, 46.87], [-1.2, 0.48, 44.6], [-2.72, 2.68, 44.6], [-4.21, 0.48, 44.6], [-4.2, 2.68, 42.34], [-17.72, 0.48, 42.34], [-1.21, 2.68, 42.34], [-1.2, 0.48, 40.07], [-2.72, 2.68, 40.07], [-4.21, 0.48, 40.07], [-4.2, 2.69, 37.77], [-17.73, 0.48, 37.8], [-1.23, 2.68, 37.79], [-1.17, 0.48, 35.51], [-2.74, 2.7, 35.49], [-4.18, 0.51, 35.43], [-4.13, 2.78, 32.99], [-17.7, 0.46, 33.1], [-1.14, 2.66, 33.35], [-13.17, 0.48, 53.69], [-14.81, 2.68, 53.51], [-16.18, 0.47, 53.75], [-16.21, 2.68, 51.39], [-11.75, 0.48, 51.4], [-13.21, 2.68, 51.41], [-13.21, 0.48, 49.13], [-14.72, 2.68, 49.13], [-16.22, 0.48, 49.13], [-16.21, 2.68, 46.87], [-11.72, 0.48, 46.87], [-13.22, 2.68, 46.87], [-13.21, 0.48, 44.6], [-14.72, 2.68, 44.6], [-16.22, 0.48, 44.6], [-16.21, 2.68, 42.34], [-11.72, 0.48, 42.34], [-13.22, 2.68, 42.34], [-13.21, 0.48, 40.07], [-14.72, 2.68, 40.07], [-16.22, 0.48, 40.07], [-16.23, 2.68, 37.79], [-11.71, 0.47, 37.85], [-13.23, 2.67, 37.86], [-13.19, 0.45, 35.66], [-14.75, 2.66, 35.55], [-16.19, 0.47, 35.45], [-16.09, 2.71, 33.04], [-11.71, 0.44, 33.41], [-13.09, 2.64, 33.52]], "relaxed_positions_A": [[-11.71, 2.65, 6.73], [-13.51, 4.25, 7.05], [-11.7, 2.06, 9.08], [-13.5, 0.46, 9.38], [-11.71, 3.83, 12.1], [-13.51, 2.24, 12.39], [-11.71, 0.03, 14.46], [-13.51, 1.63, 14.76], [-11.71, 2.78, 17.36], [-13.51, 4.38, 17.65], [-11.71, 2.17, 19.72], [-13.51, 0.58, 20.02], [-11.71, 3.83, 22.62], [-13.51, 2.24, 22.91], [-11.71, 0.03, 24.98], [-13.51, 1.63, 25.28], [-11.83, 2.71, 27.92], [-13.5, 4.27, 28.39], [-11.56, 2.02, 30.37], [-13.35, 0.71, 31.43], [-8.11, 2.65, 6.73], [-9.9, 4.25, 7.05], [-8.1, 2.06, 9.08], [-9.9, 0.46, 9.38], [-8.1, 3.83, 12.1], [-9.91, 2.24, 12.39], [-8.1, 0.03, 14.46], [-9.91, 1.63, 14.76], [-8.1, 2.78, 17.36], [-9.91, 4.38, 17.65], [-8.1, 2.17, 19.72], [-9.91, 0.58, 20.02], [-8.1, 3.83, 22.62], [-9.91, 2.24, 22.91], [-8.1, 0.03, 24.98], [-9.91, 1.63, 25.28], [-8.09, 2.68, 28.04], [-9.91, 4.23, 28.25], [-8.2, 2.02, 30.47], [-9.93, 0.36, 30.57], [-4.5, 2.65, 6.73], [-6.3, 4.25, 7.05], [-4.5, 2.06, 9.08], [-6.3, 0.46, 9.38], [-4.5, 3.83, 12.1], [-6.3, 2.24, 12.39], [-4.5, 0.03, 14.46], [-6.3, 1.63, 14.76], [-4.5, 2.78, 17.36], [-6.3, 4.38, 17.65], [-4.5, 2.17, 19.72], [-6.3, 0.58, 20.02], [-4.5, 3.83, 22.62], [-6.3, 2.24, 22.91], [-4.5, 0.03, 24.98], [-6.3, 1.63, 25.28], [-4.57, 2.87, 27.87], [-6.37, 4.3, 28.52], [-4.43, 2.19, 30.25], [-6.15, 0.69, 30.97], [-0.9, 2.65, 6.73], [-2.7, 4.25, 7.05], [-0.9, 2.06, 9.08], [-2.7, 0.46, 9.38], [-0.9, 3.83, 12.1], [-2.7, 2.24, 12.39], [-0.9, 0.03, 14.46], [-2.7, 1.63, 14.76], [-0.9, 2.78, 17.36], [-2.7, 4.38, 17.65], [-0.9, 2.17, 19.72], [-2.7, 0.58, 20.02], [-0.9, 3.83, 22.62], [-2.7, 2.24, 22.91], [-0.9, 0.03, 24.98], [-2.7, 1.63, 25.28], [-0.87, 2.8, 27.8], [-2.74, 4.38, 28.17], [-1.02, 2.16, 30.1], [-2.67, 0.53, 30.54], [-15.31, 2.65, 6.73], [-17.11, 4.25, 7.05], [-15.31, 2.06, 9.08], [-17.11, 0.46, 9.38], [-15.31, 3.83, 12.1], [-17.11, 2.24, 12.39], [-15.31, 0.03, 14.46], [-17.11, 1.63, 14.76], [-15.31, 2.78, 17.36], [-17.11, 4.38, 17.65], [-15.31, 2.17, 19.72], [-17.11, 0.58, 20.02], [-15.31, 3.83, 22.62], [-17.11, 2.24, 22.91], [-15.31, 0.03, 24.98], [-17.11, 1.63, 25.28], [-15.32, 2.83, 28.02], [-17.16, 4.38, 28.42], [-15.51, 2.22, 30.38], [-17.24, 0.71, 30.78], [-7.15, 0.47, 53.61], [-8.79, 2.67, 53.42], [-10.16, 0.46, 53.66], [-10.19, 2.67, 51.31], [-5.73, 0.46, 51.31], [-7.19, 2.67, 51.33], [-7.19, 0.46, 49.05], [-8.7, 2.67, 49.05], [-10.2, 0.46, 49.05], [-10.19, 2.67, 46.78], [-5.7, 0.46, 46.78], [-7.2, 2.67, 46.78], [-7.19, 0.46, 44.52], [-8.7, 2.67, 44.52], [-10.2, 0.46, 44.52], [-10.19, 2.67, 42.25], [-5.7, 0.46, 42.25], [-7.2, 2.67, 42.25], [-7.19, 0.46, 39.99], [-8.7, 2.67, 39.99], [-10.2, 0.46, 39.99], [-10.21, 2.66, 37.72], [-5.68, 0.47, 37.77], [-7.2, 2.67, 37.78], [-7.17, 0.47, 35.59], [-8.73, 2.66, 35.53], [-10.14, 0.46, 35.4], [-10.0, 2.74, 32.8], [-5.79, 0.48, 33.23], [-7.1, 2.68, 33.51], [-1.15, 0.47, 53.61], [-2.78, 2.67, 53.42], [-4.16, 0.46, 53.66], [-4.19, 2.67, 51.31], [-17.73, 0.46, 51.31], [-1.19, 2.67, 51.33], [-1.19, 0.46, 49.05], [-2.7, 2.67, 49.05], [-4.2, 0.46, 49.05], [-4.19, 2.67, 46.78], [-17.71, 0.46, 46.78], [-1.2, 2.67, 46.78], [-1.19, 0.46, 44.52], [-2.7, 2.67, 44.52], [-4.2, 0.46, 44.52], [-4.19, 2.67, 42.25], [-17.71, 0.46, 42.25], [-1.2, 2.67, 42.25], [-1.19, 0.46, 39.99], [-2.7, 2.67, 39.99], [-4.2, 0.46, 39.99], [-4.19, 2.68, 37.69], [-17.71, 0.46, 37.72], [-1.21, 2.67, 37.72], [-1.14, 0.47, 35.44], [-2.72, 2.68, 35.44], [-4.16, 0.49, 35.37], [-4.1, 2.75, 32.98], [-17.64, 0.44, 33.07], [-1.12, 2.66, 33.28], [-13.16, 0.47, 53.61], [-14.79, 2.67, 53.42], [-16.16, 0.46, 53.66], [-16.2, 2.67, 51.31], [-11.73, 0.46, 51.31], [-13.2, 2.67, 51.33], [-13.19, 0.46, 49.05], [-14.71, 2.67, 49.05], [-16.2, 0.46, 49.05], [-16.19, 2.67, 46.78], [-11.71, 0.46, 46.78], [-13.2, 2.67, 46.78], [-13.19, 0.46, 44.52], [-14.71, 2.67, 44.52], [-16.2, 0.46, 44.52], [-16.19, 2.67, 42.25], [-11.71, 0.46, 42.25], [-13.2, 2.67, 42.25], [-13.19, 0.46, 39.99], [-14.71, 2.67, 39.99], [-16.2, 0.46, 39.99], [-16.21, 2.67, 37.7], [-11.7, 0.46, 37.77], [-13.22, 2.66, 37.77], [-13.15, 0.45, 35.56], [-14.71, 2.66, 35.48], [-16.16, 0.46, 35.36], [-16.06, 2.69, 33.0], [-11.65, 0.44, 33.3], [-13.03, 2.66, 33.44]], "largest_force_eV_per_A": 0.052}, "notes_on_the_results": {"warnings": ["The joined cell has next to no gap in r²SCAN, so the offsets depend on how the states there are filled."]}, "run_times": ["structure search with the learned potential PET-MAD and D3 (190 atoms): 358 s on 16 vCPUs (AMD EPYC).", "r²SCAN+rVV10 potentials and edges of a bulk crystal in our DFT code, 2 runs (3 to 8 atoms): 6 s each on 16 vCPUs (AMD EPYC, Intel Xeon).", "HSE06 band edges of a bulk crystal in our DFT code (8 atoms): 6 s on 16 vCPUs (AMD EPYC).", "HSE06 band edges of a bulk crystal in our DFT code (3 atoms): 20 s on 16 vCPUs (AMD EPYC).", "r²SCAN+rVV10 relaxation of a slab in our DFT code, 3 runs (90 to 190 atoms): 159 to 3,220 s each on 16 vCPUs (Intel Xeon).", "r²SCAN+rVV10 single point of a slab in our DFT code (190 atoms): 350 s on 60 vCPUs (Intel Xeon).", "r²SCAN+rVV10 single point of a slab in our DFT code, 2 runs (90 to 100 atoms): 105 to 225 s each on 16 vCPUs (Intel Xeon)."]}